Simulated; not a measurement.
{"property": "ideal tensile strength", "host": "HfB2", "host_structure": "AlB2-type", "load": "tension along [1 0 -1 0]", "series": ["Ideal strengths of AlB2-type HfB2", "The ideal strength of AlB2-type crystals in tension along [1 0 -1 0]"], "definition": "The crystal is stretched along [1 0 -1 0], which is z, with its atoms and the other five stresses relaxed. The x axis is along [-1 2 -1 0]. The ideal strength is the first peak of the true stress against the engineering strain, along a path that keeps the cell's periodicity and the symmetry that the load leaves. It is an upper bound for a crystal with no defects, and real ones usually fail far below it.", "method": "r²SCAN, PBEsol and RPBE each relaxed the crystal and followed its own path, in VASP 6.6.1 (a patched build), in a cell of 3 atoms with 6,859 k-points and Methfessel–Paxton smearing of 0.2 eV. All values are from plane waves to 600 eV and the PAW datasets Hf_sv_GW and B_GW. Stresses were corrected for the basis's Pulay stress. An optimiser of ours relaxed whatever the load's symmetry leaves free, until what was left should change the stress by about 1% or 0.02 GPa, though a point, even the peak, can be some 6% high where the crystal is about to give way. The highest point was then nudged, within that symmetry, and relaxed again more tightly. A fall of under 2% or 0.12 GPa isn't counted as a peak. The peak is the highest calculated point, so its strain can be off by half a step, and its stress can be about 2% low. The runs had no spin, and at the highest stress a start from parallel moments found no lower state. r²SCAN's path was tested near its highest stress, and further back if it was unstable there. The test took the phonons by finite displacements (Phonopy), at the 8 wavevectors of a supercell of 24 atoms with 256 k-points, and long waves in every direction from the elastic constants under that stress. It misses instabilities at other wavevectors, and any that has healed by that strain. Wavevectors are in the conventional cell's reciprocal vectors. There is no spin–orbit coupling, zero-point motion or temperature.", "known_errors": "On the cases calculated so far, the main method missed its check against published measurements, most of them taken from abstracts or at second hand: the limit in tension should be at least the strength of the best whiskers, nanowires and sheets, and was 2.4 times that at the median of 31 axes. But it was over 10% below in 5, mostly fcc metals along [1 1 0], whose measurements are themselves doubtful. Over all, the order was right in 84% of the pairs whose measurements differ by over 30%. In a sample of cases, a finer k-mesh with less smearing moved most peaks by under 1%, but several metals' by up to 7%. Where a curve pauses, the mesh can also decide whether that pause counts as the first peak, and so change the value severalfold. Single points in a second code, our DFT code, on the same structures gave most peak stresses within 2%, and all over 1 GPa within 6%. A metal's first slope is less certain than its peak. ", "peak_stress_GPa": {"r2SCAN": 35.4, "PBEsol": 38.0, "RPBE": 32.7}, "agreement": "The methods span 5.3 GPa, or 15% of their mean size.", "strain_at_the_peak_percent": {"r2SCAN": 11.3, "PBEsol": 12.5, "RPBE": 11.2}, "how_the_path_ends": {"r2SCAN, PBEsol and RPBE": "The stress passes through a smooth peak."}, "earlier_instability": "In r²SCAN no tested phonon or long wave is clearly unstable at a strain of 10.0%, where the stress is 99% of its highest.", "peak_stress_over_modulus_under_this_load_r2SCAN": 0.06, "unstrained_crystal": {"space_group": "P6/mmm (191)", "conventional_cell_to_which_the_indices_refer": {"r2SCAN": {"a_ang": 3.136, "c_ang": 3.482, "gamma": 120.0}, "PBEsol": {"a_ang": 3.129, "c_ang": 3.454, "gamma": 120.0}, "RPBE": {"a_ang": 3.163, "c_ang": 3.513, "gamma": 120.0}}, "modulus_under_this_load_from_the_elastic_constants_r2SCAN_GPa": 586, "the_same_from_a_parabola_through_the_path's_first_three_points_r2SCAN_GPa": 589, "structure_r2SCAN": {"cell_ang": [[-1.568, 0.0, 2.716], [3.136, 0.0, 0.0], [0.0, 3.482, 0.0]], "atoms_ang": ["Hf 0.000 0.000 0.000", "B 1.568 1.741 0.905", "B 0.000 1.741 1.811"]}}, "path_r2SCAN": {"columns": ["strain_percent", "stress_GPa", "energy_meV_per_atom", "volume_change_percent", "strain_along_x_percent", "strain_along_y_percent", "the_B–B_bond_that_stretches_most_ang"], "rows": ["0.0 | 0.0 | 0.0 | 0.0 | 0.0 | 0.0 | 1.811", "1.0 | 5.7 | 1.8 | 0.7 | 0.0 | -0.3 | 1.83", "2.5 | 13.6 | 10.7 | 1.7 | -0.1 | -0.6 | 1.863", "5.0 | 24.6 | 40.1 | 3.4 | -0.3 | -1.2 | 1.924", "7.5 | 31.7 | 82.7 | 4.9 | -0.5 | -2.0 | 2.006", "10.0 | 35.2 | 132.9 | 6.2 | -0.8 | -2.8 | 2.111", "11.3 | 35.4 | 160.4 | 6.8 | -0.9 | -3.2 | 2.173", "12.5 | 35.2 | 185.3 | 7.4 | -1.1 | -3.5 | 2.232", "13.8 | 34.6 | 211.2 | 7.9 | -1.2 | -4.0 | 2.292", "15.0 | 33.6 | 236.2 | 8.5 | -1.3 | -4.4 | 2.352"]}, "tests_of_stability_r2SCAN": {"columns": ["strain_percent", "lowest_phonon", "stiffness_of_the_softest_long_wave_GPa"], "rows": ["10.0 | 3.90 THz at q = (0, 0, 0.5) | 41.1"]}, "path_PBEsol_strain_percent_and_stress_GPa": "0.0 0.0; 1.0 5.67; 2.5 13.5; 5.0 24.6; 7.5 32.3; 10.0 36.6; 12.5 38.0; 15.0 37.2", "path_RPBE_strain_percent_and_stress_GPa": "0.0 0.0; 1.0 5.26; 2.5 12.5; 5.0 22.7; 7.5 29.3; 8.8 31.2; 10.0 32.5; 11.2 32.7; 12.5 32.4; 15.0 31.1", "at_the_highest_stress_r2SCAN": {"space_group": "Cmmm (65)", "stresses_xx_yy_zz_yz_xz_xy_GPa_tension_positive": [0.0, 0.02, 35.4, 0.0, 0.0, 0.0], "bonds_in_the_cell_with_their_lengths_unstrained_and_here_ang": ["1 B–B: 1.81 to 2.17", "4 Hf–B: 2.51 to 2.57", "8 Hf–B: 2.51 to 2.54", "2 B–B: 1.81 to 1.77"], "structure": {"cell_ang": [[-1.554, 0.0, 3.023], [3.108, 0.0, 0.0], [0.0, 3.372, 0.0]], "atoms_ang": ["Hf 0.000 0.000 0.000", "B 1.554 1.686 1.087", "B 0.000 1.686 1.937"]}}, "run_times": ["r²SCAN relaxation of the crystal, in VASP (3 atoms): 289 s on 16 vCPUs (AMD EPYC).", "r²SCAN relaxations along the path, in VASP (3 atoms): 1,101 s on 16 vCPUs (Intel Xeon).", "r²SCAN single point at the peak, and a trial of moments, in VASP (3 atoms): 308 s on 16 vCPUs (AMD EPYC).", "r²SCAN phonons and stiffness of the unstrained crystal, in VASP (24 atoms): 885 s on 32 vCPUs (AMD EPYC).", "r²SCAN phonons and stiffness of the strained crystal, in VASP (24 atoms): 1,404 s on 32 vCPUs (Intel Xeon).", "PBEsol relaxation of the crystal, in VASP (3 atoms): 40 s on 16 vCPUs (AMD EPYC).", "PBEsol relaxations along the path, in VASP (3 atoms): 425 s on 16 vCPUs (Intel Xeon).", "RPBE relaxation of the crystal, in VASP (3 atoms): 40 s on 16 vCPUs (AMD EPYC).", "RPBE relaxations along the path, in VASP (3 atoms): 587 s on 16 vCPUs (AMD EPYC)."]}